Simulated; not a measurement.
{"material": "Ibam Ti₆Ge₅(011) on R-3m KTbS₂(10-14)", "family": "metals on semiconductors and insulators", "design": {"substrate": "KTbS2", "film": "Ti6Ge5", "fit": 1}, "method": "One abrupt interface between two stoichiometric slabs in vacuum, at 0 K, with the film strained to the substrate. Indices are on the axes of each space group's standard setting. Each crystal was relaxed beforehand in r²SCAN+rVV10 in VASP. The learned potential PET-MAD ranked its faces and endings, and with D3 chose the arrangement, and but for magnetic metals and some other magnets set the film's thinning and inner displacements and each slab's far face, which DFT holds as they are. r²SCAN+rVV10 in our DFT code (PAW, 480 eV, dipole correction) relaxed up to 6 Å on each side of the interface, and the same atoms of each slab alone, for up to three pairs of endings. The values are those of the pair with the highest work of separation less the cost of its two cuts, which is the potential's less what the bare slabs gain in DFT. Band edges are those of the unstrained bulk crystals in HSE06, plus any spin–orbit shift from r²SCAN in VASP, lined up by the atoms' potentials in each slab's middle, and followed to the interface along any field there.", "check_against_measurements": {"summary": "The barriers were compared with published measurements on 249 pairs, whatever face was measured and with a pair's two barriers related by its measured gap, and were 0.45 eV off for electrons and 0.53 for holes (root mean square), with the largest misses on wide gaps. Their differences between two substrates under one metal beat predicting none, though for electrons only narrowly without the gaps of over 5 eV, but those between two metals on one substrate didn't: they were 0.44 eV off against 0.38, though 70% of those measured at 0.2 eV or more had the right sign. The works were compared with those of 62 pairs, mostly from liquid drops on ceramics or glass and then raised by 28% (the median by which the solid metals' calculated surface energies exceed their liquids' measured surface tensions), and were 0.76 J/m² too high on average, most of all on nitrides, SiC and diamond, and their differences were worse than predicting none (1.04 against 0.54 J/m²). The dipole is unchecked. Where two metals' barriers were calculated to differ by 0.65 eV or more, the measured difference was typically a third of that, so a ranking of metals is the calculation's, and may not hold in real contacts. The 25 electron barriers that were calculated at 0.6 eV or less, with 1.5 eV or more for holes, were 0.5 eV too low on average. About a fifth of the library was added after this comparison: most of its magnets, ordered alloys and semimetals, every crystal of over 24 atoms, and those with Pr, Nd or a noble gas. Eleven electron barriers with those metals, seven of them Cr's, were then 0.77 eV off, or 0.43 without Cr on BN, which was 2.2 eV too low. Three more were stopped unfinished.", "properties": {"electron barrier": {"bar": "missed, with an error in a change of substrate of 0.63 eV, against a bar of 0.40 and 1.31 for predicting no change", "least_change_taken_as_resolved": "0.65 eV"}, "hole barrier": {"bar": "missed, with an error in a change of substrate of 0.80 eV, against a bar of 0.40 and 1.71 for predicting no change", "least_change_taken_as_resolved": "0.8 eV"}}, "failed": {"a barrier's change between two metals on one substrate": "an error of 0.44 eV, against a bar of 0.40 and 0.38 for predicting no change", "work of separation": "an error in a change of 1.04 J/m², against a bar of 0.45 and 0.54 for predicting no change"}}, "known_limit": "Against measurements of liquid metals on crystals with a gap, this method's works of separation did worse than predicting no change. They are those of ideal, clean faces, and can be many times the measured ones, above all on diamond, SiC and nitrides. Where our DFT code holds a lanthanide's 4f shell in the core, it uses pslibrary's PAW files with an added f projector. That projector was set by agreement with VASP, so a repeat in VASP isn't wholly independent.", "warnings": ["The 4f electrons of Tb are held in the core, as for a trivalent atom, by pslibrary's PAW files with an added f projector that was set by agreement with VASP.", "Nothing tests how far the two crystals would react in time, or whether this interface could be grown. Other faces, endings or oxygen contents can give very different values."], "substrate": {"formula": "KTbS2", "space_group": "R-3m", "lattice_lengths_A": [4.038, 4.038, 21.829], "face": "(10-14)", "cells_in_the_ending": 1, "outer_planes_before_relaxing": "KTbS, S at 0.4 Å, KTbS at 3.1 Å", "on_the_relaxed_bare_face": "each element's outermost atom lies at a depth of 0.0 Å for K, 0.0 Å for S and 0.4 Å for Tb", "hse06_gap_eV": 3.14, "r2scan_rvv10_gap_without_spin_orbit_coupling_eV": 2.6, "spin_orbit_coupling_included": true, "bare_ionisation_energy_eV": 5.38, "bare_electron_affinity_eV": 2.24}, "film": {"formula": "Ti6Ge5", "space_group": "Ibam", "lattice_lengths_A": [7.916, 16.842, 5.202], "face": "(011)", "cells_in_the_ending": 1, "outer_planes_before_relaxing": "Ti, Ti₂Ge at 0.4 Å, Ti₂Ge at 1.0 Å, Ti at 1.4 Å", "on_the_relaxed_bare_face": "each element's outermost atom lies at a depth of 0.0 Å for Ge and 0.3 Å for Ti", "note": "The lattice lengths are the unstrained crystal's, and the bare levels the strained film's.", "bare_work_function_eV": 3.79}, "fit": "1 cell of Ti₆Ge₅(011) on 2 of KTbS₂(10-14), with [100] along [1-210], in 69.8 Å² and 111 atoms; the film is strained by +2.0% and −1.9% in the plane and +0.2% along its normal", "values": {"electron_barrier_eV": 0.5, "hole_barrier_eV": 2.64, "work_of_separation_J_per_m2": 1.16, "shortest_distance_across_A": 2.44, "interface_dipole_eV": 1.05}, "standard_errors": {"work_of_separation_J_per_m2": 0.06, "electron_barrier_eV": 0.13, "hole_barrier_eV": 0.13, "interface_dipole_eV": 0.12}, "definitions": {"electron_barrier_eV": "The substrate's conduction edge less the Fermi level.", "hole_barrier_eV": "The Fermi level less the substrate's valence edge.", "work_of_separation_J_per_m2": "The energy to part the interface into two relaxed slabs, with the film still strained.", "shortest_distance_across_A": "The shortest distance between an atom of the substrate and one of the film.", "interface_dipole_eV": "How far joining raises the film's levels against the substrate's, from where a common vacuum level puts them.", "standard_errors": "Rough allowances for tied endings, a field in a slab, charge in r²SCAN's bands or a semimetal's gap on the k-mesh. They aren't statistical, and leave out the method's own error."}, "search": ["the learned potential PET-MAD, with D3's dispersion, relaxed 48 placings of 3 pairs of endings, and has a work of separation of 1.30 J/m² for this one", "KTbS₂ ends, before relaxing and in one cell of its face, in KTbS, S at 0.4 Å, KTbS at 3.1 Å", "Ti₆Ge₅ ends, before relaxing and in one cell of its face, in Ti, Ti₂Ge at 0.4 Å, Ti₂Ge at 1.0 Å, Ti at 1.4 Å", "the potential has no spin, and was given Y in place of Tb"], "other_endings": ["in the same DFT with Ti₆Ge₅ ending in Ge, Ti at 0.3 Å, Ti₂Ge at 0.7 Å, Ti₂Ge at 1.4 Å (the cut goes through a plane of Ge₂, and leaves it partly filled, with Ge), which ranks 0.00 J/m² behind: electron barrier 0.75 eV, hole barrier 2.39 eV, dipole +1.30 eV and work of separation 1.04 J/m², with a bare work function of 4.29 eV for Ti₆Ge₅ and Ti–S nearest across (its joined cell's furthest atom, of Ti, moved 0.90 Å)", "in the same DFT with Ti₆Ge₅ ending in Ge₂, Ti at 0.5 Å, Ti₂Ge at 0.9 Å, Ti₂Ge at 1.6 Å (the cut goes through a plane of Ge₃, and leaves it partly filled, with Ge₂), which ranks 0.20 J/m² behind: electron barrier 0.76 eV, hole barrier 2.38 eV, dipole +1.24 eV and work of separation 0.85 J/m², with a bare work function of 4.23 eV for Ti₆Ge₅ and Ti–S nearest across (its joined cell's furthest atom, of Ge, moved 0.57 Å)", "another pair of endings ties with the first, in this ranking or in the potential's alone, so its values could have come first"], "bonding": "shortest distance across 2.44 Å (Ti–S, the film's atom first); contacts within 1.17 times their covalent radii and 0.7 Å of both atoms' shortest: Ti–S 7.2 per nm² at 2.44–2.86 Å, Ge–Tb 1.4 per nm² at 2.90 Å, Ti–Tb 4.3 per nm² at 3.26–3.35 Å, Ge–K 2.9 per nm² at 3.43–3.56 Å, Ti–K 2.9 per nm² at 3.52–3.73 Å", "structure": {"cell_A": [[-8.076, 0.0, 0.0], [-4.038, -8.642, 0.0], [0.0, 0.0, 44.8]], "symbols": "S K Tb S S K Tb S S K Tb S S K Tb S S K Tb S S K Tb S S K Tb S S K Tb S S K Tb S S K Tb S S K Tb S S K Tb S S K Tb S S K Tb S Ge Ge Ge Ti Ge Ti Ti Ti Ti Ge Ti Ge Ge Ge Ti Ge Ti Ti Ti Ti Ge Ti Ge Ge Ge Ti Ge Ti Ti Ti Ti Ge Ti Ge Ge Ge Ti Ge Ti Ti Ti Ti Ge Ti Ge Ge Ge Ti Ge Ti Ti Ti Ti Ge Ti", "substrate_atoms": 56, "positions_from_the_learned_potential_A": [[-6.06, -0.22, 6.58], [-8.07, -2.71, 6.59], [-8.08, -7.12, 6.96], [-6.06, -5.2, 6.93], [-4.04, -7.0, 9.61], [-6.06, -0.82, 9.68], [-6.06, -5.08, 9.68], [-8.08, -3.23, 9.86], [-6.06, -5.11, 12.45], [-8.08, -7.55, 12.63], [-8.08, -3.23, 12.63], [-6.06, -1.34, 12.81], [-4.04, -3.22, 15.4], [-6.06, -5.66, 15.58], [-6.06, -1.34, 15.58], [-8.08, -8.1, 15.75], [-6.06, -1.34, 18.34], [-8.08, -3.77, 18.52], [-8.08, -8.1, 18.52], [-6.06, -6.21, 18.7], [-4.05, -8.08, 21.32], [-6.04, -1.86, 21.48], [-6.08, -6.2, 21.44], [-8.1, -4.28, 21.52], [-6.16, -6.08, 24.22], [-8.05, -8.64, 24.58], [-8.18, -4.23, 24.2], [-6.09, -2.68, 24.85], [-2.02, -0.22, 6.58], [-4.03, -2.71, 6.59], [-4.04, -7.12, 6.96], [-10.09, -5.2, 6.93], [-8.08, -7.0, 9.61], [-2.02, -0.82, 9.68], [-10.1, -5.08, 9.68], [-4.04, -3.23, 9.86], [-10.1, -5.11, 12.45], [-4.04, -7.55, 12.63], [-4.04, -3.23, 12.63], [-2.02, -1.34, 12.81], [-8.08, -3.22, 15.4], [-10.1, -5.66, 15.58], [-2.02, -1.34, 15.58], [-4.04, -8.1, 15.75], [-2.02, -1.34, 18.34], [-4.04, -3.77, 18.52], [-4.04, -8.1, 18.52], [-10.1, -6.21, 18.7], [-8.07, -8.09, 21.32], [-2.05, -1.85, 21.47], [-10.07, -6.23, 21.42], [-4.03, -4.34, 21.55], [-9.95, -6.22, 24.23], [-4.14, -8.47, 24.4], [-3.96, -4.44, 24.24], [-2.14, -2.5, 24.78], [-9.21, -8.35, 38.22], [-6.99, -3.45, 38.19], [-5.56, -7.04, 38.0], [-7.91, -5.97, 37.6], [-10.32, -4.96, 37.41], [-4.94, -4.77, 37.33], [-2.87, -0.41, 37.49], [-11.17, -7.25, 37.06], [-9.04, -2.92, 36.7], [-3.63, -2.74, 36.71], [-6.02, -1.6, 36.42], [-0.55, -0.52, 36.04], [-6.97, -4.18, 35.78], [-8.6, -7.88, 35.73], [-6.1, -6.82, 35.21], [-3.7, -5.7, 35.02], [-9.05, -5.57, 34.85], [-2.93, -1.12, 34.9], [-11.0, -8.02, 34.38], [-4.85, -3.63, 34.29], [-2.15, -3.49, 34.28], [-7.87, -2.34, 33.87], [-5.34, -1.27, 33.59], [-6.96, -4.95, 33.34], [-1.29, -0.01, 33.2], [-7.85, -7.59, 32.86], [-10.22, -6.44, 32.48], [-4.87, -6.32, 32.44], [-2.92, -1.9, 32.42], [-6.97, -0.16, 31.9], [-9.06, -4.37, 31.82], [-3.7, -4.25, 31.78], [-6.05, -3.09, 31.39], [-8.61, -2.03, 31.05], [-6.99, -5.73, 30.85], [-4.57, -0.74, 30.78], [-6.07, -8.34, 30.38], [-3.7, -7.18, 30.12], [-9.1, -7.06, 29.9], [-2.96, -2.63, 29.9], [-6.91, -0.89, 29.4], [-4.88, -5.14, 29.38], [-10.23, -4.92, 29.22], [-7.83, -3.83, 28.91], [-5.28, -2.8, 28.48], [-7.01, -6.56, 28.25], [-1.26, -1.44, 28.27], [-3.86, -0.44, 28.21], [-10.18, -8.14, 27.33], [-4.72, -7.67, 27.78], [-2.73, -3.24, 27.2], [-7.1, -1.86, 26.93], [-9.17, -5.84, 26.93], [-3.73, -5.53, 26.9], [-6.12, -4.7, 26.67]], "relaxed_positions_A": [[-6.06, -0.22, 6.58], [-8.07, -2.71, 6.59], [-8.08, -7.12, 6.96], [-6.06, -5.2, 6.93], [-4.04, -7.0, 9.61], [-6.06, -0.82, 9.68], [-6.06, -5.08, 9.68], [-8.08, -3.23, 9.86], [-6.06, -5.11, 12.45], [-8.08, -7.55, 12.63], [-8.08, -3.23, 12.63], [-6.06, -1.34, 12.81], [-4.04, -3.22, 15.4], [-6.06, -5.66, 15.58], [-6.06, -1.34, 15.58], [-8.08, -8.1, 15.75], [-6.06, -1.34, 18.34], [-8.08, -3.77, 18.52], [-8.08, -8.1, 18.52], [-6.06, -6.21, 18.7], [-4.06, -8.08, 21.32], [-6.06, -1.86, 21.5], [-6.09, -6.18, 21.47], [-8.11, -4.28, 21.51], [-6.17, -6.05, 24.22], [-8.07, -8.62, 24.57], [-8.21, -4.21, 24.19], [-6.13, -2.63, 24.83], [-2.02, -0.22, 6.58], [-4.03, -2.71, 6.59], [-4.04, -7.12, 6.96], [-10.09, -5.2, 6.93], [-8.08, -7.0, 9.61], [-2.02, -0.82, 9.68], [-10.1, -5.08, 9.68], [-4.04, -3.23, 9.86], [-10.1, -5.11, 12.45], [-4.04, -7.55, 12.63], [-4.04, -3.23, 12.63], [-2.02, -1.34, 12.81], [-8.08, -3.22, 15.4], [-10.1, -5.66, 15.58], [-2.02, -1.34, 15.58], [-4.04, -8.1, 15.75], [-2.02, -1.34, 18.34], [-4.04, -3.77, 18.52], [-4.04, -8.1, 18.52], [-10.1, -6.21, 18.7], [-8.08, -8.1, 21.31], [-2.06, -1.85, 21.48], [-10.09, -6.22, 21.44], [-4.04, -4.32, 21.54], [-9.98, -6.22, 24.21], [-4.15, -8.43, 24.44], [-3.99, -4.4, 24.24], [-2.16, -2.46, 24.79], [-9.21, -8.36, 38.28], [-6.99, -3.45, 38.25], [-5.56, -7.04, 38.06], [-7.91, -5.97, 37.66], [-10.32, -4.97, 37.47], [-4.94, -4.77, 37.39], [-2.87, -0.41, 37.55], [-11.17, -7.25, 37.12], [-9.04, -2.93, 36.77], [-3.63, -2.74, 36.77], [-6.01, -1.6, 36.49], [-0.55, -0.52, 36.1], [-6.97, -4.18, 35.84], [-8.6, -7.89, 35.79], [-6.1, -6.82, 35.28], [-3.7, -5.7, 35.08], [-9.05, -5.57, 34.92], [-2.93, -1.12, 34.96], [-11.0, -8.02, 34.44], [-4.85, -3.63, 34.35], [-2.15, -3.49, 34.34], [-7.87, -2.34, 33.93], [-5.34, -1.28, 33.66], [-6.96, -4.96, 33.4], [-1.29, -0.02, 33.26], [-7.85, -7.59, 32.92], [-10.22, -6.44, 32.54], [-4.87, -6.32, 32.51], [-2.92, -1.91, 32.49], [-6.95, -0.17, 31.96], [-9.06, -4.37, 31.87], [-3.7, -4.25, 31.84], [-6.03, -3.09, 31.45], [-8.6, -2.02, 31.1], [-7.0, -5.74, 30.9], [-4.55, -0.73, 30.83], [-6.06, -8.32, 30.45], [-3.7, -7.19, 30.2], [-9.1, -7.06, 29.9], [-2.96, -2.63, 29.93], [-6.89, -0.88, 29.44], [-4.87, -5.15, 29.46], [-10.22, -4.91, 29.24], [-7.84, -3.87, 28.95], [-5.29, -2.82, 28.49], [-6.96, -6.58, 28.28], [-1.23, -1.41, 28.32], [-3.83, -0.45, 28.26], [-10.11, -8.2, 27.3], [-4.57, -7.64, 27.84], [-2.61, -3.22, 27.22], [-7.09, -1.88, 26.95], [-9.16, -5.87, 26.93], [-3.74, -5.45, 26.93], [-6.15, -4.71, 26.66]], "largest_force_eV_per_A": 0.047}, "run_times": ["structure search with the learned potential PET-MAD and D3 (111 atoms): 367 s on 16 vCPUs (AMD EPYC).", "r²SCAN+rVV10 potentials and edges of a bulk crystal in our DFT code (4 atoms): 4 s on 16 vCPUs (AMD EPYC).", "HSE06 band edges of a bulk crystal in our DFT code (4 atoms): 38 s on 16 vCPUs (Intel Xeon).", "r²SCAN+rVV10 relaxation of a slab in our DFT code, 7 runs (55 to 111 atoms): 63 to 352 s each on 16 vCPUs (Intel Xeon).", "r²SCAN+rVV10 single point of a slab in our DFT code, 7 runs (55 to 111 atoms): 76 to 344 s each on 16 vCPUs (AMD EPYC, Intel Xeon)."]}